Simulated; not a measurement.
{"formula": "CaLaAu2", "space_group": "P2_1/m", "property": "Bader charges", "method": {"name": "r²SCAN, with Bader's analysis of the density", "program": "our DFT code", "known_error": "In our tests on over 100 crystals, our DFT code's and VASP's mean charges of an element differed by 0.01 e in the median, and by about 0.3 e at most, in perchlorates, where our DFT code's match a calculation with all the electrons."}, "notes": ["A Bader charge is not an oxidation state: in a salt it's usually smaller, and in an alloy it also counts how the atoms share the space.", "Our own script averages the atoms' charges, and gives any maximum of the density on a bond between two like atoms of a non-metal or metalloid to those atoms.", "Electrons between the atoms, as in an electride, count as an atom's unless the density has a maximum there.", "The values leave out spin–orbit coupling."], "caution": "The crystal's structure or ground state is in some doubt; see the notes after the results.", "values": {"mean_charges_e": {"Ca": 1.4, "La": 1.48, "Au": -1.44}, "mean_basin_volumes_Å3": {"Ca": 14.8, "La": 23.9, "Au": 33.5}}, "structure": {"cell": {"a": 5.847, "b": 4.781, "c": 7.568, "beta": 90.87}, "sites": [["Ca", "2e", 0.1432, 0.25, 0.184], ["La", "2e", 0.354, 0.25, 0.6882], ["Au", "2e", 0.6472, 0.25, 0.0389], ["Au", "2e", 0.8491, 0.25, 0.537]], "relaxed_in": "r²SCAN", "starting_structure": "a guess, made by putting other elements into another crystal's structure, and relaxing or resizing it with learned potentials"}, "ground_state": {"method": "r²SCAN", "program": "our DFT code", "energy_above_hull_meV_per_atom": 0, "magnetic_order": "none"}, "notes_on_the_results": {"notes": ["The remaining notes are on the crystal's structure and ground state.", "Learned potentials relaxed some other structures of this formula and put them higher, and DFT didn't calculate them, so one may still be lower."]}, "run_times": {"this_property": ["Our DFT code, r²SCAN single point with Bader charges (8 atoms, 420 k-points): 12 s on 16 vCPUs (AMD EPYC)."]}}